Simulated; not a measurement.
{"series": "Wet etching by HF with H₃O⁺, with 3 further water molecules: Si–Si bonds of a centre with OH in cages cut from silicon", "what_changes": "the site", "about": "These values are gathered from the members' own records, and the series may have further members that aren't given here. A pair of members is compared in the methods that have both. The methods disagree on it if two put it in opposite orders, each by more than any stated margin, and it's otherwise too close to tell if one is within that margin. Signs are counted likewise. A percentage is null where the mean size is within the margin. Agreement between methods doesn't show that they're right.", "quantities": [{"quantity": "the free-energy barrier at 25 °C, in kJ/mol, as the largest rise from the separate reactants, their complex or an intermediate", "methods_and_checks": ["Each cluster is a free molecule, whose name gives the bond that breaks after a dash, or as atoms 1 and 2 of its SMILES, and one step's rate isn't a film's etch rate. The functionals' values are def2-TZVPD single points by PySCF 2.15.1, in SMD water unless another continuum is named, on B3LYP-D4's structures, which a learned potential proposed, and with B3LYP-D4's vibrations. Any CCSD(T) is Psi4 1.11's DLPNO, with MP2's correction to the basis limit and ωB97M-V's solvation. The separate reactants are the cluster alone, and the etchant with its waters, each at 1 mol/L but for water, which is pure. Every method's barrier is along the path whose top is the lowest found by ωB97M-V, though it may start from a minimum beside that path, and every method's highest free energy is on that same path, which needn't be the lowest by the other methods. These calculations missed their check against measurements. ωB97M-V's barriers are 13 kJ/mol (17%) off on average for molecules in water, and order 49 of 53 clearly different pairs rightly, but its differences are about as far off as the measured ones are large. Against films' etch rates it's 27 kJ/mol (30%) off for Si, Ge and their compounds, and 44 (54%) too low for metals' oxides. It orders only 24 of 35 clear pairs of films rightly, and wrongly makes nitride faster than silica in dilute HF, and Ge slower than Si in H₂O₂.", "The etchant's parts start together, and the cost of bringing them together from a dilute bath is left out."], "members": [{"member": "Si(OH)–Si at a corner of a ten-atom cage cut from silicon and capped with H, as on a (111) face", "note": "Associative. Its zero leaves out the coming together of HF and H₃O⁺ from a dilute bath, whose free energy is +21 kJ/mol by ωB97M-V at 1 mol/L, from three waters round each. Its record lists a doubt.", "ωB97M-V": 109.9, "PBE0-D3(BJ)": 115.8, "r²SCAN-D4": 108.5, "LC-ωPBE-D3(BJ)": 131.6, "ωB97M-V in C-PCM": 126.9}, {"member": "Si(OH)₂–Si on an edge of a ten-atom cage cut from silicon and capped with H, as on a (100) face", "note": "Associative. Its zero leaves out the coming together of HF and H₃O⁺ from a dilute bath, whose free energy is +21 kJ/mol by ωB97M-V at 1 mol/L, from three waters round each. Its record lists a doubt.", "ωB97M-V": 80.5, "PBE0-D3(BJ)": 87.5, "r²SCAN-D4": 82.9, "LC-ωPBE-D3(BJ)": 105.4, "ωB97M-V in C-PCM": 103.0}], "agreement": {"margin": 4.0, "all methods": {"on_each_member's_sign": {"agree": 2, "disagree": 0}, "on_each_pair's_order": {"agree": 1, "disagree": 0}}, "PBE0-D3(BJ) against ωB97M-V": {"on_each_member's_sign": {"agree": 2, "disagree": 0}, "on_each_pair's_order": {"agree": 1, "disagree": 0}, "mean_difference": 6.45, "mean_absolute_difference_as_percent_of_the_mean_size": 6.8, "mean_absolute_difference_in_changes_between_members_as_percent_of_their_mean_size": 3.7}, "r²SCAN-D4 against ωB97M-V": {"on_each_member's_sign": {"agree": 2, "disagree": 0}, "on_each_pair's_order": {"agree": 1, "disagree": 0}, "mean_difference": 0.5, "mean_absolute_difference_as_percent_of_the_mean_size": 2.0, "mean_absolute_difference_in_changes_between_members_as_percent_of_their_mean_size": 12.9}, "LC-ωPBE-D3(BJ) against ωB97M-V": {"on_each_member's_sign": {"agree": 2, "disagree": 0}, "on_each_pair's_order": {"agree": 1, "disagree": 0}, "mean_difference": 23.3, "mean_absolute_difference_as_percent_of_the_mean_size": 24.5, "mean_absolute_difference_in_changes_between_members_as_percent_of_their_mean_size": 10.9}, "ωB97M-V in C-PCM against ωB97M-V": {"on_each_member's_sign": {"agree": 2, "disagree": 0}, "on_each_pair's_order": {"agree": 1, "disagree": 0}, "mean_difference": 19.8, "mean_absolute_difference_as_percent_of_the_mean_size": 20.7, "mean_absolute_difference_in_changes_between_members_as_percent_of_their_mean_size": 18.7}}}, {"quantity": "the path's highest free energy above the separate reactants at 25 °C, in kJ/mol", "methods_and_checks": ["Each cluster is a free molecule, whose name gives the bond that breaks after a dash, or as atoms 1 and 2 of its SMILES, and one step's rate isn't a film's etch rate. The functionals' values are def2-TZVPD single points by PySCF 2.15.1, in SMD water unless another continuum is named, on B3LYP-D4's structures, which a learned potential proposed, and with B3LYP-D4's vibrations. Any CCSD(T) is Psi4 1.11's DLPNO, with MP2's correction to the basis limit and ωB97M-V's solvation. The separate reactants are the cluster alone, and the etchant with its waters, each at 1 mol/L but for water, which is pure. Every method's barrier is along the path whose top is the lowest found by ωB97M-V, though it may start from a minimum beside that path, and every method's highest free energy is on that same path, which needn't be the lowest by the other methods. These calculations missed their check against measurements. ωB97M-V's barriers are 13 kJ/mol (17%) off on average for molecules in water, and order 49 of 53 clearly different pairs rightly, but its differences are about as far off as the measured ones are large. Against films' etch rates it's 27 kJ/mol (30%) off for Si, Ge and their compounds, and 44 (54%) too low for metals' oxides. It orders only 24 of 35 clear pairs of films rightly, and wrongly makes nitride faster than silica in dilute HF, and Ge slower than Si in H₂O₂.", "The etchant's parts start together, and the cost of bringing them together from a dilute bath is left out."], "members": [{"member": "Si(OH)–Si at a corner of a ten-atom cage cut from silicon and capped with H, as on a (111) face", "ωB97M-V": 109.9, "PBE0-D3(BJ)": 115.8, "r²SCAN-D4": 108.5, "LC-ωPBE-D3(BJ)": 131.6, "ωB97M-V in C-PCM": 126.9}, {"member": "Si(OH)₂–Si on an edge of a ten-atom cage cut from silicon and capped with H, as on a (100) face", "ωB97M-V": 80.5, "PBE0-D3(BJ)": 87.5, "r²SCAN-D4": 82.9, "LC-ωPBE-D3(BJ)": 105.4, "ωB97M-V in C-PCM": 103.0}], "agreement": {"margin": 4.0, "all methods": {"on_each_member's_sign": {"agree": 2, "disagree": 0}, "on_each_pair's_order": {"agree": 1, "disagree": 0}}, "PBE0-D3(BJ) against ωB97M-V": {"on_each_member's_sign": {"agree": 2, "disagree": 0}, "on_each_pair's_order": {"agree": 1, "disagree": 0}, "mean_difference": 6.45, "mean_absolute_difference_as_percent_of_the_mean_size": 6.8, "mean_absolute_difference_in_changes_between_members_as_percent_of_their_mean_size": 3.7}, "r²SCAN-D4 against ωB97M-V": {"on_each_member's_sign": {"agree": 2, "disagree": 0}, "on_each_pair's_order": {"agree": 1, "disagree": 0}, "mean_difference": 0.5, "mean_absolute_difference_as_percent_of_the_mean_size": 2.0, "mean_absolute_difference_in_changes_between_members_as_percent_of_their_mean_size": 12.9}, "LC-ωPBE-D3(BJ) against ωB97M-V": {"on_each_member's_sign": {"agree": 2, "disagree": 0}, "on_each_pair's_order": {"agree": 1, "disagree": 0}, "mean_difference": 23.3, "mean_absolute_difference_as_percent_of_the_mean_size": 24.5, "mean_absolute_difference_in_changes_between_members_as_percent_of_their_mean_size": 10.9}, "ωB97M-V in C-PCM against ωB97M-V": {"on_each_member's_sign": {"agree": 2, "disagree": 0}, "on_each_pair's_order": {"agree": 1, "disagree": 0}, "mean_difference": 19.8, "mean_absolute_difference_as_percent_of_the_mean_size": 20.7, "mean_absolute_difference_in_changes_between_members_as_percent_of_their_mean_size": 18.7}}}]}